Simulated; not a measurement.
{"formula": "La4Mg7Si6", "space_group": "C2/m", "property": "Bader charges", "method": {"name": "r²SCAN, with Bader's analysis of the density", "program": "our DFT code", "known_error": "In our tests on over 100 crystals, our DFT code's and VASP's mean charges of an element differed by 0.01 e in the median, and by about 0.3 e at most, in perchlorates, where our DFT code's match a calculation with all the electrons."}, "notes": ["Sites are numbered by element in the order of the structure's list, and are given only where an element's atoms differ by 0.05 e or more.", "A Bader charge is not an oxidation state: in a salt it's usually smaller, and in an alloy it also counts how the atoms share the space.", "Our own script averages the atoms' charges, and gives any maximum of the density on a bond between two like atoms of a non-metal or metalloid to those atoms.", "Electrons between the atoms, as in an electride, count as an atom's unless the density has a maximum there."], "caution": "The crystal's structure or ground state is in some doubt; see the notes after the results.", "structure": {"cell": {"a": 16.803, "b": 4.447, "c": 12.591, "beta": 122.2}, "sites": [["La", "4i", 0.1301, 0, 0.3405], ["La", "4i", 0.2334, 0, 0.1111], ["Mg", "2a", 0, 0, 0], ["Mg", "4i", 0.1885, 0, 0.6565], ["Mg", "4i", 0.4416, 0, 0.1073], ["Mg", "4i", 0.4615, 0, 0.3625], ["Si", "4i", 0.1052, 0, 0.8087], ["Si", "4i", 0.352, 0, 0.4702], ["Si", "4i", 0.3808, 0, 0.8526]], "relaxed_in": "r²SCAN", "starting_structure": "a guess, made by putting other elements into another crystal's structure, and relaxing or resizing it with learned potentials"}, "values": {"mean_charges_e": {"La": 1.37, "Mg": 1.48, "Si": -2.64}, "charges_of_unlike_sites_e": {"La1": 1.5, "La2": 1.24, "Mg1": 1.44, "Mg2": 1.5, "Mg3": 1.46, "Mg4": 1.5, "Si1": -2.72, "Si2": -2.59, "Si3": -2.61}, "mean_basin_volumes_Å3": {"La": 24.5, "Mg": 7.4, "Si": 41.3}}, "ground_state": {"method": "r²SCAN", "program": "our DFT code", "energy_above_hull_meV_per_atom": 8, "magnetic_order": "ferromagnetic", "kind_of_order_is_decided_in_this_method": false}, "notes_on_the_results": {"notes": ["The remaining notes are on the crystal's structure and ground state.", "The magnetic order is undecided, since a rougher run with opposed spins, which are slight within the atomic spheres, ended near or below parallel spins and wasn't followed up. DFT often gives a metal weak moments that the real one lacks, so this one's may not be real."]}, "run_times": {"this_property": ["Our DFT code, r²SCAN single point with Bader charges (17 atoms, 240 k-points, spin-polarised): 81 s on 16 vCPUs (AMD EPYC)."]}}